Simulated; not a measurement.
{"series": "added I, on a rearranged form of bare C54-TiSi₂(001)", "what_changes": "the coverage", "about": "These values are gathered from the members' own records, and the series may have further members that aren't given here. A pair of members is compared in the methods that have both. The methods disagree on it if two put it in opposite orders, each by more than any stated margin, and it's otherwise too close to tell if one is within that margin. Signs are counted likewise. A percentage is null where the mean size is within the margin. Agreement between methods doesn't show that they're right.", "quantities": [{"quantity": "the mean energy of 1/2 I₂(g) → I(surface), in eV", "methods_and_checks": ["r²SCAN+rVV10, on the lowest structures that a search on learned potentials and DFT's relaxations found. A mean or a change counts from the starting surface. RPBE and rev-vdW-DF2 are single points on the r²SCAN+rVV10 structures and lattice, and of those only rev-vdW-DF2 has dispersion. The cell keeps the untreated lattice, so a modified layer can be strained. Energies have no zero-point, thermal or spin–orbit terms, and none is a barrier. These values haven't been checked against measurements. The starting surface is a rearranged form, which a search with nothing added found below the surface as it was first made."], "members": [{"member": "0.6 per nm², or 1/8 for each (1×1) cell of the unreconstructed face", "note": "The added atoms lie on the surface, and break none of its back bonds.", "r²SCAN+rVV10": -2.09, "RPBE": -1.4, "rev-vdW-DF2": -1.94}, {"member": "3.8 per nm², or 3/4 for each (1×1) cell of the unreconstructed face", "note": "Back bonds broken in the cell: 15. Added atoms that lie beneath a neighbour: 0. Atoms other than H, N, O, S and halogens that lie over 1.2 Å from the starting places that they best match: 5 Si (up to 4.1 Å) and 2 Ti (up to 1.8 Å). New bonds among the surface's own atoms: 8 Si–Ti and 8 Si–Si. These changes count from the rearranged start. Of the back bonds of the surface as it was first made it breaks fewer (13), so some may only undo that rearrangement. Its own record lists a doubt.", "r²SCAN+rVV10": -2.05, "RPBE": -1.47, "rev-vdW-DF2": -1.98}, {"member": "5.1 per nm², or 1 for each (1×1) cell of the unreconstructed face", "note": "Back bonds broken in the cell: 15. Added atoms that lie beneath a neighbour: 0. Atoms other than H, N, O, S and halogens that lie over 1.2 Å from the starting places that they best match: 3 Si (up to 4.0 Å) and 2 Ti (up to 3.9 Å). New bonds among the surface's own atoms: 12 Si–Ti and 10 Si–Si. These changes count from the rearranged start. Of the back bonds of the surface as it was first made it breaks fewer (none), so some may only undo that rearrangement.", "r²SCAN+rVV10": -2.09, "RPBE": -1.51, "rev-vdW-DF2": -2.03}, {"member": "7.7 per nm², or 3/2 for each (1×1) cell of the unreconstructed face", "note": "Back bonds broken in the cell: 17. Added atoms that lie beneath a neighbour: 0. Atoms other than H, N, O, S and halogens that lie over 1.2 Å from the starting places that they best match: 5 Si (up to 2.9 Å) and 2 Ti (up to 4.1 Å; 1 lifted by over 1.5 Å, and at most 2.6). New bonds among the surface's own atoms: 9 Si–Ti and 10 Si–Si. These changes count from the rearranged start. Of the back bonds of the surface as it was first made it breaks fewer (8), so some may only undo that rearrangement.", "r²SCAN+rVV10": -1.62, "RPBE": -0.98, "rev-vdW-DF2": -1.55}, {"member": "11.5 per nm², or 9/4 for each (1×1) cell of the unreconstructed face", "note": "Back bonds broken in the cell: 30. Added atoms that lie beneath a neighbour: 1. Atoms other than H, N, O, S and halogens that lie over 1.2 Å from the starting places that they best match: 8 Si (up to 4.9 Å; 3 lifted by over 1.5 Å, and at most 2.4) and 2 Ti (up to 6.9 Å; 2 lifted by over 1.5 Å, and at most 6.2). With so many moved, another matching of the atoms could give far fewer broken and new bonds. New bonds among the surface's own atoms: 5 Si–Ti and 11 Si–Si. Its own record lists a doubt.", "r²SCAN+rVV10": -1.32, "RPBE": -0.74, "rev-vdW-DF2": -1.24}], "agreement": {"margin": 0.03, "all methods": {"on_each_member's_sign": {"agree": 5, "disagree": 0}, "on_each_pair's_order": {"agree": 8, "disagree": 1, "too_close_to_tell": 1}}, "RPBE against r²SCAN+rVV10": {"on_each_member's_sign": {"agree": 5, "disagree": 0}, "on_each_pair's_order": {"agree": 8, "disagree": 1, "too_close_to_tell": 1}, "mean_difference": 0.614, "mean_absolute_difference_as_percent_of_the_mean_size": 33.5, "mean_absolute_difference_in_changes_between_members_as_percent_of_their_mean_size": 13.9}, "rev-vdW-DF2 against r²SCAN+rVV10": {"on_each_member's_sign": {"agree": 5, "disagree": 0}, "on_each_pair's_order": {"agree": 8, "disagree": 1, "too_close_to_tell": 1}, "mean_difference": 0.086, "mean_absolute_difference_as_percent_of_the_mean_size": 4.7, "mean_absolute_difference_in_changes_between_members_as_percent_of_their_mean_size": 9.5}}}, {"quantity": "the change of the work function, in eV", "methods_and_checks": [{"for": ["0.6 per nm², or 1/8 for each (1×1) cell of the unreconstructed face"], "about": "r²SCAN+rVV10, on the lowest structures that a search on learned potentials and DFT's relaxations found. A mean or a change counts from the starting surface. RPBE and rev-vdW-DF2 are single points on the r²SCAN+rVV10 structures and lattice, and of those only rev-vdW-DF2 has dispersion. The cell keeps the untreated lattice, so a modified layer can be strained. Energies have no zero-point, thermal or spin–orbit terms, and none is a barrier. These values haven't been checked against measurements. The starting surface is a rearranged form, which a search with nothing added found below the surface as it was first made."}, {"for": ["3.8 per nm², or 3/4 for each (1×1) cell of the unreconstructed face", "5.1 per nm², or 1 for each (1×1) cell of the unreconstructed face", "7.7 per nm², or 3/2 for each (1×1) cell of the unreconstructed face", "11.5 per nm², or 9/4 for each (1×1) cell of the unreconstructed face"], "about": "r²SCAN+rVV10, on the lowest structures that a search on learned potentials and DFT's relaxations found. A mean or a change counts from the starting surface. RPBE and rev-vdW-DF2 are single points on the r²SCAN+rVV10 structures and lattice, and of those only rev-vdW-DF2 has dispersion. The cell keeps the untreated lattice, so a modified layer can be strained. Energies have no zero-point, thermal or spin–orbit terms, and none is a barrier. These values haven't been checked against measurements. The starting surface is a rearranged form, which a search with nothing added found below the surface as it was first made. A rebuilt layer's shift of levels depends on the structure that its search ended in, which all the methods share. In 76 such layers a second search moved it by a mean 22% (0.24 eV) in r²SCAN+rVV10, and by up to 2 eV, with a change of sign. It moved 78 plain overlayers' shifts by a mean 4%, and seven of those by 0.05 to 0.5 eV."}], "members": [{"member": "0.6 per nm², or 1/8 for each (1×1) cell of the unreconstructed face", "r²SCAN+rVV10": 0.07, "RPBE": 0.07, "rev-vdW-DF2": 0.06}, {"member": "3.8 per nm², or 3/4 for each (1×1) cell of the unreconstructed face", "note": "Its own record lists a doubt.", "r²SCAN+rVV10": 0.55, "RPBE": 0.52, "rev-vdW-DF2": 0.48}, {"member": "5.1 per nm², or 1 for each (1×1) cell of the unreconstructed face", "r²SCAN+rVV10": 0.88, "RPBE": 0.82, "rev-vdW-DF2": 0.79}, {"member": "7.7 per nm², or 3/2 for each (1×1) cell of the unreconstructed face", "r²SCAN+rVV10": 0.6, "RPBE": 0.53, "rev-vdW-DF2": 0.52}, {"member": "11.5 per nm², or 9/4 for each (1×1) cell of the unreconstructed face", "note": "Its own record lists a doubt.", "r²SCAN+rVV10": 0.7, "RPBE": 0.67, "rev-vdW-DF2": 0.63}], "agreement": {"margin": 0.03, "all methods": {"on_each_member's_sign": {"agree": 5, "disagree": 0}, "on_each_pair's_order": {"agree": 9, "disagree": 0, "too_close_to_tell": 1}}, "RPBE against r²SCAN+rVV10": {"on_each_member's_sign": {"agree": 5, "disagree": 0}, "on_each_pair's_order": {"agree": 9, "disagree": 0, "too_close_to_tell": 1}, "mean_difference": -0.038, "mean_absolute_difference_as_percent_of_the_mean_size": 6.8, "mean_absolute_difference_in_changes_between_members_as_percent_of_their_mean_size": 9.6}, "rev-vdW-DF2 against r²SCAN+rVV10": {"on_each_member's_sign": {"agree": 5, "disagree": 0}, "on_each_pair's_order": {"agree": 10, "disagree": 0}, "mean_difference": -0.064, "mean_absolute_difference_as_percent_of_the_mean_size": 11.4, "mean_absolute_difference_in_changes_between_members_as_percent_of_their_mean_size": 9.6}}}, {"quantity": "the energy to take off TiI(g), in eV", "methods_and_checks": ["r²SCAN+rVV10. Each value is one local removal from the lowest structure that a search found, with ligands from within 5 Å. What stays behind was only relaxed, so a value is an upper bound, and can jump by several eV between members with the atom that was within reach and how well its hole heals. All the methods share those structures, so their agreement doesn't make such a jump a trend in etching. None has been checked against a measurement. RPBE and rev-vdW-DF2 are single points on the r²SCAN+rVV10 structures and lattice, and of those only rev-vdW-DF2 has dispersion. The cell keeps the untreated lattice, so a modified layer can be strained. Energies have no zero-point, thermal or spin–orbit terms, and none is a barrier."], "members": [{"member": "3.8 per nm², or 3/4 for each (1×1) cell of the unreconstructed face", "note": "Bonds cut: 8 Si–Ti. It had 1 of its 1 ligand already. Its own record lists a doubt.", "r²SCAN+rVV10": 6.01, "RPBE": 5.2, "rev-vdW-DF2": 6.31}, {"member": "5.1 per nm², or 1 for each (1×1) cell of the unreconstructed face", "note": "Bonds cut: 8 Si–Ti. It had 1 of its 1 ligand already.", "r²SCAN+rVV10": 6.18, "RPBE": 5.33, "rev-vdW-DF2": 6.49}], "agreement": {"margin": 0.03, "all methods": {"on_each_member's_sign": {"agree": 2, "disagree": 0}, "on_each_pair's_order": {"agree": 1, "disagree": 0}}, "RPBE against r²SCAN+rVV10": {"on_each_member's_sign": {"agree": 2, "disagree": 0}, "on_each_pair's_order": {"agree": 1, "disagree": 0}, "mean_difference": -0.83, "mean_absolute_difference_as_percent_of_the_mean_size": 13.6, "mean_absolute_difference_in_changes_between_members_as_percent_of_their_mean_size": 23.5}, "rev-vdW-DF2 against r²SCAN+rVV10": {"on_each_member's_sign": {"agree": 2, "disagree": 0}, "on_each_pair's_order": {"agree": 1, "disagree": 0}, "mean_difference": 0.305, "mean_absolute_difference_as_percent_of_the_mean_size": 5.0, "mean_absolute_difference_in_changes_between_members_as_percent_of_their_mean_size": 5.9}}}, {"quantity": "the energy to take off TiI₄(g), in eV", "methods_and_checks": ["r²SCAN+rVV10. Each value is one local removal from the lowest structure that a search found, with ligands from within 5 Å. What stays behind was only relaxed, so a value is an upper bound, and can jump by several eV between members with the atom that was within reach and how well its hole heals. All the methods share those structures, so their agreement doesn't make such a jump a trend in etching. None has been checked against a measurement. RPBE and rev-vdW-DF2 are single points on the r²SCAN+rVV10 structures and lattice, and of those only rev-vdW-DF2 has dispersion. The cell keeps the untreated lattice, so a modified layer can be strained. Energies have no zero-point, thermal or spin–orbit terms, and none is a barrier."], "members": [{"member": "7.7 per nm², or 3/2 for each (1×1) cell of the unreconstructed face", "note": "Bonds cut: 7 Si–Ti, 4 Si–I and 2 Ti–I. It had 1 of its 4 ligands, and took 3 from other atoms.", "r²SCAN+rVV10": 1.37, "RPBE": -1.28, "rev-vdW-DF2": 1.48}, {"member": "11.5 per nm², or 9/4 for each (1×1) cell of the unreconstructed face", "note": "Bonds cut: 2 Ti–I. It had 4 of its 4 ligands already. Its own record lists a doubt.", "r²SCAN+rVV10": 0.66, "RPBE": -0.76, "rev-vdW-DF2": 0.71}], "agreement": {"margin": 0.03, "all methods": {"on_each_member's_sign": {"agree": 0, "disagree": 2}, "on_each_pair's_order": {"agree": 0, "disagree": 1}}, "RPBE against r²SCAN+rVV10": {"on_each_member's_sign": {"agree": 0, "disagree": 2}, "on_each_pair's_order": {"agree": 0, "disagree": 1}, "mean_difference": -2.04, "mean_absolute_difference_as_percent_of_the_mean_size": 200.5, "mean_absolute_difference_in_changes_between_members_as_percent_of_their_mean_size": 173.2}, "rev-vdW-DF2 against r²SCAN+rVV10": {"on_each_member's_sign": {"agree": 2, "disagree": 0}, "on_each_pair's_order": {"agree": 1, "disagree": 0}, "mean_difference": 0.08, "mean_absolute_difference_as_percent_of_the_mean_size": 7.9, "mean_absolute_difference_in_changes_between_members_as_percent_of_their_mean_size": 8.5}}}, {"quantity": "the energy to take off SiI₄(g), in eV", "methods_and_checks": ["r²SCAN+rVV10. Each value is one local removal from the lowest structure that a search found, with ligands from within 5 Å. What stays behind was only relaxed, so a value is an upper bound, and can jump by several eV between members with the atom that was within reach and how well its hole heals. All the methods share those structures, so their agreement doesn't make such a jump a trend in etching. None has been checked against a measurement. RPBE and rev-vdW-DF2 are single points on the r²SCAN+rVV10 structures and lattice, and of those only rev-vdW-DF2 has dispersion. The cell keeps the untreated lattice, so a modified layer can be strained. Energies have no zero-point, thermal or spin–orbit terms, and none is a barrier."], "members": [{"member": "7.7 per nm², or 3/2 for each (1×1) cell of the unreconstructed face", "note": "Bonds cut: 4 Si–Ti, 3 Si–Si, 3 Si–I and 3 Ti–I. It had 1 of its 4 ligands, and took 3 from other atoms.", "r²SCAN+rVV10": 2.04, "RPBE": -0.54, "rev-vdW-DF2": 2.39}, {"member": "11.5 per nm², or 9/4 for each (1×1) cell of the unreconstructed face", "note": "Bonds cut: 1 Si–Si and 1 Ti–I. It had 3 of its 4 ligands, and took 1 from other atoms. Its own record lists a doubt.", "r²SCAN+rVV10": 1.48, "RPBE": -0.59, "rev-vdW-DF2": 1.82}], "agreement": {"margin": 0.03, "all methods": {"on_each_member's_sign": {"agree": 0, "disagree": 2}, "on_each_pair's_order": {"agree": 1, "disagree": 0}}, "RPBE against r²SCAN+rVV10": {"on_each_member's_sign": {"agree": 0, "disagree": 2}, "on_each_pair's_order": {"agree": 1, "disagree": 0}, "mean_difference": -2.33, "mean_absolute_difference_as_percent_of_the_mean_size": 132.1, "mean_absolute_difference_in_changes_between_members_as_percent_of_their_mean_size": 91.1}, "rev-vdW-DF2 against r²SCAN+rVV10": {"on_each_member's_sign": {"agree": 2, "disagree": 0}, "on_each_pair's_order": {"agree": 1, "disagree": 0}, "mean_difference": 0.345, "mean_absolute_difference_as_percent_of_the_mean_size": 19.6, "mean_absolute_difference_in_changes_between_members_as_percent_of_their_mean_size": 1.8}}}]}